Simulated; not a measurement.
{"property": "nucleation of a metal on a surface: a small cluster, flat against heaped", "metal": "Rh", "atoms": 6, "substrate": "hydroxylated monoclinic HfO₂(-111), with 2.3 terminal OH and 2.3 bridging OH per nm²", "series": ["Rh clusters on hydroxylated monoclinic HfO₂(-111), with 2.3 terminal OH and 2.3 bridging OH per nm², by the number of atoms", "Clusters of 6 atoms on hydroxylated monoclinic HfO₂(-111), with 2.3 terminal OH and 2.3 bridging OH per nm², by the metal", "Clusters of 6 Rh atoms, by the substrate"], "slab": "The slab was cut from the bulk crystal, with 3 trilayers, of which the lowest is held. Water was split on it, at places that were sought with the learned potential PET-MAD and ranked in r²SCAN+rVV10. Its back has the same ending, which is held too. Its cell has 126 atoms. A terminal OH can lean over to bridge two Hf at almost no change of energy, so an adsorbate can move it. On the like face of ZrO₂ every OH is bridging.", "method": "Plane-wave PAW DFT, with a dipole correction, a 2×2 k-mesh and 0.03 eV of Gaussian smearing, from which the energies are extrapolated to none. r²SCAN+rVV10 (cutoff 570 eV) chose the structures. PBEsol (510 eV) and rev-vdW-DF2 (510 eV) relaxed those again wherever they give a value, with no wider search. All are on r²SCAN+rVV10's lattice. HSE06+D3(BJ) (510 eV) gives single points on r²SCAN+rVV10's structures. In the DFT code each final energy had a search for lower electronic states with collinear spins, which doesn't try every magnetic order. There is no spin–orbit, zero-point or thermal term, and no vibrations were calculated. The free atom is in each method's lowest state, which needn't be the real atom's.", "search": "The learned potentials PET-MAD-S v1.6.0 and PET-OMat-S v1.0.0 (with D3) and a third one relaxed 678 random, grown and altered starts, some of them as deep as the lone adatom, and any that split or came within 4.3 Å of its periodic image was dropped. r²SCAN+rVV10 at 450 eV on a 1×1 k-mesh shifted off Γ began to relax 37 of their low structures, and went on with 9, of which 4 had the full settings. A potential also chose some of the relaxations' steps, but every structure here ends on DFT's own forces (at most 0.06 eV/Å, or 0.08 in the other relaxed methods). The lone adatom was relaxed from a structure that another search had found.", "definitions": "A cluster is heaped if an atom sits on top of others, or stands over 1.2 Å above one and clearly further from the slab, so an upright one counts. Any other is called flat, and can be tilted, puckered or even three-dimensional. Either may be a saddle. One under which a bond of the slab has parted counts apart, as reacted. Reactions, alloying and defects weren't searched for. But for their difference, the energies are of the lower of flat and heaped, and a positive binding is a gain.", "known_errors": "This method missed our own marks against measurements. In r²SCAN+rVV10, dimers' binding on metals had a median error of 47% (0.09 eV; always guessing the measured median gives 34%), too strong in 6 of 14, with the right sign in 10 of 11 changes over 0.1 eV. Lone atoms' binding, nearly all on metals, had a median error of 26% (0.53 eV; always guessing the measured median gives 15%), too strong in 21 of 26, with the right sign in 48 of 62 changes over 0.1 eV. Whether the flat cluster of six is the lower gave the observed wetting in 50 of 59 pairs, and wrongly said 'wets' in 9 and 'does not wet' in 0, while guessing that metals alone are wetted gets 50. No nitride, silica or passivated face was among these. A search of twice the effort from another seed, on 25 random pairs of this sort, ended over 0.1 eV lower for 8 of 129 structures and as much higher for 1 (by at most 1.2 eV, or 11% of that one's binding against free atoms). It found 6 forms that the first hadn't, and missed 3. With a denser mesh (and a metal one layer thicker) or a wider sheet, the binding per atom of 12 clusters of four against free atoms moved by at most 0.09 eV (2%). Heaped less flat moved by at most 0.11 eV (10% of its mean size), but for one case whose new search missed the lowest heap, by 2.0 eV.", "doubts": ["Some of these results are doubtful; see the notes after them."], "energies_eV": {"heaped less flat, for the whole cluster (positive if flat is lower)": {"r²SCAN+rVV10": -1.76, "rev-vdW-DF2": -2.06, "HSE06+D3(BJ)": -1.55}, "binding per atom, against lone adatoms": {"r²SCAN+rVV10": 0.88, "PBEsol": 1.06, "rev-vdW-DF2": 1.02, "HSE06+D3(BJ)": 0.59}, "binding of the last atom, against a lone adatom": {"r²SCAN+rVV10": 1.45, "rev-vdW-DF2": 1.54}, "energy per atom over the bulk metal": {"r²SCAN+rVV10": 2.06, "PBEsol": 2.18, "rev-vdW-DF2": 2.05}, "binding per atom, against free atoms": {"r²SCAN+rVV10": 3.73, "PBEsol": 4.5, "rev-vdW-DF2": 4.06, "HSE06+D3(BJ)": 3.13}, "binding against two clusters, of 4 and 2 atoms": {"r²SCAN+rVV10": 2.25, "PBEsol": 2.49, "rev-vdW-DF2": 2.54, "HSE06+D3(BJ)": 1.66}, "binding against two clusters, of 3 and 3 atoms": {"r²SCAN+rVV10": 2.88, "PBEsol": 4.32, "rev-vdW-DF2": 3.89}}, "agreement_on_the_sign": {"heaped less flat, for the whole cluster (positive if flat is lower)": "all 3 methods agree", "binding per atom, against lone adatoms": "all 4 methods agree"}, "changes_of_form": ["In PBEsol the flat cluster reacted with the surface."], "reacted_over_the_lowest_intact_in_r²SCAN+rVV10_eV": 1.09, "structures_in_r²SCAN+rVV10": {"surface_cell_ang": [[11.87, 0.0], [-4.94, 11.03]], "flat": {"shape": "planar", "raised_atoms": 0, "distances_between_neighbours_ang": [2.4, 2.45, 2.46, 2.47, 2.49, 2.49, 2.54, 2.63, 2.78], "each_atom's_nearest_in_the_slab_ang": ["O 2.23", "O 2.23", "O 2.15, O 2.22", "O 2.48, H 2.49, Hf 2.61", "O 2.18, O 2.43", "O 2.13, H 2.41"], "heights_over_the_clean_slab's_highest_atom_but_H_ang": [0.91, 0.87, 0.5, 1.03, 0.55, 0.57], "largest_move_of_a_slab_atom_but_H_ang": 0.87, "bader_charge_e": 0.23, "atoms'_Hirshfeld_moments_muB": [-1.0, 1.4, 0.6, 0.6, 1.5, 0.7], "moment_of_the_cell_muB": 4.0, "highest_filled_and_lowest_empty_level_on_the_mesh_from_the_vacuum_eV": [-4.51, -3.89], "binding_within_the_cluster_lifted_off_and_frozen_eV": 14.41, "binding_of_that_frozen_cluster_to_the_slab_eV": 6.22, "distance_to_its_periodic_image_ang": 7.4, "atoms_from_its_middle_ang": ["Rh 2.10 1.11 0.17", "Rh -0.28 0.40 0.13", "Rh 0.23 2.77 -0.24", "Rh 1.38 -1.41 0.30", "Rh -2.55 -0.58 -0.19", "Rh -0.88 -2.30 -0.17"], "nearest_slab_atoms_ang": ["O -2.00 -4.05 -0.61", "O -1.19 4.35 -0.57", "O -2.95 1.27 -1.26", "O 0.83 3.91 -2.05", "O 3.96 0.22 -0.67", "O -0.02 0.22 -2.08", "H -1.32 -4.67 -0.30", "O -3.07 -1.27 -2.46", "O 2.94 -2.46 -1.33", "H 3.48 -1.70 -1.01", "H -2.33 1.90 -0.85", "Hf 1.06 -1.63 -2.29", "O 0.23 -3.66 -2.12", "Hf 1.27 1.79 -2.52", "Hf -1.87 -3.17 -2.60", "H 4.74 0.27 -0.10", "H -1.95 4.50 -0.01", "Hf -1.79 0.25 -3.03", "O 2.37 -0.06 -2.73", "Hf -1.24 4.22 -2.67", "O 3.27 2.38 -2.58", "O -0.86 2.26 -3.35"]}, "heaped": {"shape": "three-dimensional", "raised_atoms": 2, "distances_between_neighbours_ang": [2.39, 2.45, 2.46, 2.47, 2.49, 2.51, 2.51, 2.51, 2.53, 2.54, 2.56], "each_atom's_nearest_in_the_slab_ang": ["O 2.14", "O 2.05", "H 3.23", "O 2.10", "O 2.15, O 2.15", "O 3.98"], "heights_over_the_clean_slab's_highest_atom_but_H_ang": [1.1, 0.65, 2.35, 0.9, 0.55, 2.7], "largest_move_of_a_slab_atom_but_H_ang": 1.25, "bader_charge_e": 0.04, "atoms'_Hirshfeld_moments_muB": [0.8, 0.1, 1.1, -0.5, 0.1, 0.5], "moment_of_the_cell_muB": 2.0, "highest_filled_and_lowest_empty_level_on_the_mesh_from_the_vacuum_eV": [-4.13, -3.61], "binding_within_the_cluster_lifted_off_and_frozen_eV": 15.75, "binding_of_that_frozen_cluster_to_the_slab_eV": 6.64, "distance_to_its_periodic_image_ang": 8.4, "atoms_from_its_middle_ang": ["Rh 1.61 0.71 -0.28", "Rh -0.75 -0.19 -0.73", "Rh 0.64 -1.28 0.97", "Rh -0.97 -2.56 -0.47", "Rh -0.28 2.27 -0.82", "Rh -0.26 1.06 1.33"], "nearest_slab_atoms_ang": ["O -0.93 -0.57 -2.74", "O -2.62 -3.62 -1.24", "O 3.42 0.33 -1.35", "O -0.02 3.13 -2.78", "O -1.91 3.61 -1.24", "H -3.42 -3.31 -0.81", "H 4.09 -0.10 -0.80", "Hf 0.21 -2.41 -2.90", "H -3.18 0.83 -1.38", "H 2.16 3.33 -1.40", "H -2.65 3.65 -0.62", "Hf 0.40 1.02 -3.20", "O -0.70 -4.42 -2.80", "H 2.08 -3.33 -1.08", "O 1.52 -0.80 -3.20", "O -3.76 0.35 -1.99", "Hf -2.11 3.45 -3.33", "O 2.35 1.62 -3.45"]}, "reacted": {"shape": "planar", "distances_between_neighbours_ang": [2.34, 2.35, 2.38, 2.45, 2.48, 2.48, 2.5, 2.54, 3.29], "each_atom's_nearest_in_the_slab_ang": ["O 2.12", "O 2.07", "O 2.25, H 2.58", "O 2.07, H 2.19", "Hf 2.69, H 2.85, O 2.87, O 3.06", "O 2.08"], "heights_over_the_clean_slab's_highest_atom_but_H_ang": [1.02, 0.76, 0.85, 0.46, 1.16, 0.74], "slab_bonds_parted": {"Hf–O": 1, "H–O": 1}, "largest_move_of_a_slab_atom_but_H_ang": 0.87, "bader_charge_e": 0.17, "atoms'_Hirshfeld_moments_muB": [1.2, 0.7, 1.4, 0.8, 0.5, 1.2], "moment_of_the_cell_muB": 6.0, "highest_filled_and_lowest_empty_level_on_the_mesh_from_the_vacuum_eV": [-4.71, -4.02], "distance_to_its_periodic_image_ang": 7.3, "atoms_from_its_middle_ang": ["Rh 2.18 0.58 0.19", "Rh -1.36 -2.36 -0.07", "Rh -0.26 0.74 0.02", "Rh 1.07 2.79 -0.37", "Rh 0.78 -1.49 0.33", "Rh -2.42 -0.27 -0.09"], "nearest_slab_atoms_ang": ["O -2.16 -4.17 -0.69", "O 0.39 4.31 -1.61", "O -3.10 1.16 -1.44", "O 3.98 0.03 -0.78", "H -1.09 3.17 -0.23", "O -0.14 0.07 -2.13", "H -1.41 -4.73 -0.45", "Hf 1.20 1.50 -2.70", "Hf 0.89 -1.82 -2.34", "H 4.81 0.02 -0.28", "H 3.26 -1.90 -1.02", "O 2.74 -2.61 -1.44", "Hf -2.02 -3.29 -2.73", "O 0.05 -3.79 -2.21", "H -2.43 2.59 -0.83", "Hf -2.00 0.15 -3.00", "O -3.20 -1.44 -2.74", "O -1.92 3.45 -0.70", "O 3.23 4.75 -1.45", "O 2.25 -0.25 -2.82", "O 3.16 2.20 -2.65"]}}, "states_in_HSE06+D3(BJ)": {"flat": {"moment_of_the_cell_muB": 6.0, "highest_filled_and_lowest_empty_level_on_the_mesh_from_the_vacuum_eV": [-4.74, -3.58]}, "heaped": {"moment_of_the_cell_muB": 2.0, "highest_filled_and_lowest_empty_level_on_the_mesh_from_the_vacuum_eV": [-4.46, -3.0]}, "clean slab": {"band_edges_from_the_vacuum_on_a_2x2_mesh_through_Gamma_eV": [-7.74, -1.76]}, "D3's_part_of_heaped_less_flat_which_can_jump_with_coordination_eV": 0.43}, "lone_adatom": {"binding_against_the_free_atom_eV": {"r²SCAN+rVV10": 2.85, "PBEsol": 3.44, "rev-vdW-DF2": 3.05, "HSE06+D3(BJ)": 2.54}, "in_r²SCAN+rVV10": {"each_atom's_nearest_in_the_slab_ang": ["O 2.04, O 2.05"], "heights_over_the_clean_slab's_highest_atom_but_H_ang": [0.15], "largest_move_of_a_slab_atom_but_H_ang": 1.06, "bader_charge_e": 0.09, "atoms'_Hirshfeld_moments_muB": [0.9], "moment_of_the_cell_muB": 1.0, "highest_filled_and_lowest_empty_level_on_the_mesh_from_the_vacuum_eV": [-4.7, -3.42]}}, "free_atom's_unpaired_electrons": {"r²SCAN+rVV10": 3.0, "PBEsol": 3.0, "rev-vdW-DF2": 3.0, "HSE06+D3(BJ)": 3.0}, "bulk_metal_cohesive_energy_eV": {"r²SCAN+rVV10": 5.79, "PBEsol": 6.67, "rev-vdW-DF2": 6.11}, "clean_slab_in_r²SCAN+rVV10": {"band_edges_from_the_vacuum_on_a_2x2_mesh_through_Gamma_eV": [-7.01, -2.15]}, "other_runs": "Those of the lone adatom, the clean slab and the other references are in this pair's record of two atoms, and each smaller cluster's in its own.", "notes_on_the_results": {"doubts": ["Under the lone adatom, a slab atom over 4.5 Å away moved by 1.8 Å, so its energy may include a change of the surface itself.", "The lone adatom is only metastable. A separate search found one that stretches or opens a bond of the surface, and is more strongly bound by 0.12 eV in PBEsol (3% of its binding), 0.11 eV in rev-vdW-DF2 (3% of its binding) and 0.18 eV in r²SCAN+rVV10 (6% of its binding).", "With 2, 3 and 4 Rh a reacted structure lies lower in r²SCAN+rVV10, so the intact ones that the energies use are only metastable."]}, "run_times": ["relaxations with a learned potential, and not DFT, 5 runs (132 atoms): 2 to 38 s each on one shared H100.", "search for a cluster's structures on the learned potential PET-MAD-S v1.6.0 (132 atoms): 1,128 s on 8 vCPUs (AMD EPYC).", "search for a cluster's structures on the learned potential PET-OMat-S v1.0.0 (132 atoms): 1,127 s on 8 vCPUs (AMD EPYC).", "r²SCAN+rVV10 points of a first look at a cluster, in the DFT code, 10 runs (132 atoms): 280 to 668 s each on 8 vCPUs (AMD EPYC, Intel Xeon).", "r²SCAN+rVV10 points of a first look at a cluster (first steps chosen on PET-MAD-S v1.6.0, corrected to them), in the DFT code, 7 runs (132 atoms): 384 to 676 s each on 8 vCPUs (AMD EPYC, Intel Xeon).", "r²SCAN+rVV10 points of a first look at a cluster (first steps chosen on PET-OMat-S v1.0.0, corrected to them), in the DFT code, 10 runs (132 atoms): 392 to 997 s each on 8 vCPUs (AMD EPYC, Intel Xeon).", "r²SCAN+rVV10 points that relax a cluster, in the DFT code (132 atoms): 1,177 s on 8 vCPUs (Intel Xeon).", "r²SCAN+rVV10 points that relax a cluster (first steps chosen on PET-OMat-S v1.0.0, corrected to them), in the DFT code, 5 runs (132 atoms): 442 to 3,498 s each on 8 vCPUs (AMD EPYC, Intel Xeon).", "r²SCAN+rVV10 points that relax a cluster (first steps chosen on PET-MAD-S v1.6.0, corrected to them), in the DFT code (132 atoms): 417 s on 8 vCPUs (AMD EPYC).", "r²SCAN+rVV10 points that relax a cluster, with the search for lower states, in the DFT code (132 atoms): 9,428 s on 16 vCPUs (Intel Xeon).", "r²SCAN+rVV10 points that relax a cluster, with the search for lower states (first steps chosen on PET-OMat-S v1.0.0, corrected to them), in the DFT code, 2 runs (132 atoms): 6,871 to 11,882 s each on 16 vCPUs (Intel Xeon, Intel Xeon 6975P-C).", "r²SCAN+rVV10 points that relax a cluster, with the search for lower states (first steps chosen on PET-MAD-S v1.6.0, corrected to them), in the DFT code (132 atoms): 5,677 s on 16 vCPUs (Intel Xeon).", "search for a cluster's structures at the lone adatom's depth, on the learned potential PET-MAD-S v1.6.0 (132 atoms): 397 s on 16 vCPUs (Intel Xeon).", "search for a cluster's structures at the lone adatom's depth, on the learned potential PET-OMat-S v1.0.0 (132 atoms): 292 s on 16 vCPUs (Intel Xeon).", "r²SCAN+rVV10 points of a first look at a cluster (first steps chosen on PET-MAD-S v1.6.0, corrected to them), in the DFT code, 5 runs (132 atoms): 34 to 41 s each on one H100.", "r²SCAN+rVV10 points of a first look at a cluster (first steps chosen on PET-OMat-S v1.0.0, corrected to them), in the DFT code, 5 runs (132 atoms): 26 to 40 s each on one H100.", "r²SCAN+rVV10 points that relax a cluster (first steps chosen on PET-OMat-S v1.0.0, corrected to them), in the DFT code (132 atoms): 58 s on one H100.", "r²SCAN+rVV10 points that relax a cluster (first steps chosen on PET-MAD-S v1.6.0, corrected to them), in the DFT code (132 atoms): 38 s on one H100.", "PBEsol points that relax a cluster, with the search for lower states (first steps chosen on PET-OMat-S v1.0.0, corrected to them), in the DFT code (132 atoms): 4,946 s on 16 vCPUs (Intel Xeon).", "rev-vdW-DF2 points that relax a cluster, with the search for lower states (first steps chosen on PET-OMat-S v1.0.0, corrected to them), in the DFT code (132 atoms): 1,281 s on 16 vCPUs (AMD EPYC).", "HSE06+D3(BJ) single point, with no result as it ran out of memory, 2 runs: 24,162 to 26,403 s each on 32 vCPUs (Intel Xeon).", "HSE06+D3(BJ) single point of a cluster on its slab, with the search for lower states, in the DFT code, 2 runs (132 atoms): 628 to 675 s each on one H100.", "r²SCAN+rVV10 single points of a cluster lifted off its slab, with the search for lower states, in the DFT code, 2 runs (6 atoms): 691 to 962 s each on 8 vCPUs (AMD EPYC, AMD EPYC 9755).", "PBEsol points that relax a cluster, with the search for lower states (first steps chosen on PET-MAD-S v1.6.0, corrected to them), in the DFT code (132 atoms): 1,537 s on 16 vCPUs (AMD EPYC 9755).", "rev-vdW-DF2 points that relax a cluster, with the search for lower states (first steps chosen on PET-MAD-S v1.6.0, corrected to them), in the DFT code (132 atoms): 878 s on 16 vCPUs (Intel Xeon 6975P-C)."]}